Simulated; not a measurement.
{"property": "how strain changes a point defect's energies", "host": "monoclinic HfO2", "formula": "HfO2", "defect": "Si on a site of Hf paired with Sn on a site of Hf", "symbol": "Si_Hf–Sn_Hf", "method": "Plane-wave PAW DFT, in a supercell of 144 sites with one k-point away from Γ, Gaussian smearing of 0.01 eV and no symmetry, at 0 K and without vibrations, dispersion or spin–orbit coupling. Each charge starts from its own lowest site, structure and spin, which a search of many sites, rebonded shapes and random moves had found in r²SCAN and HSE06, without strain and with an older build. HSE06 relaxed the atoms to 0.005 eV/Å without strain, and to 0.01 at each strain of the series. DD-r²SCAN and r²SCAN each moved the atoms again, without strain. Each method has its own lattice and elastic constants, and its cutoff's middle is 510 eV in HSE06, 570 eV in DD-r²SCAN and 570 eV in r²SCAN. DD-r²SCAN is a dielectric-dependent global hybrid on r²SCAN, whose 22.0% of exact exchange is the inverse of r²SCAN's optical permittivity. Each relaxed cell was searched for lower electronic states, with an open shell's net spin held. A strained one starts from the unstrained structure and magnetic order, so another form may come lower under strain. Dipoles come from the stress less the perfect supercell's, averaged over the defect's own symmetry. Charged formation energies have Kumagai and Oba's correction, with r²SCAN's static permittivity and its slope in the strain. Their dipoles take the band edge's own slope, in place of the program's estimated offset.", "known_error": "Against measurements, and as a share of their mean size, HSE06 missed the volumes of 12 dopants in Si, Ge, GaAs and diamond by 20% on average, the pressure shifts of 16 levels in Si, Ge, GaAs and InP by 19%, and the traceless dipoles of 6 defects in Si and diamond by 26%, with every clear sign right. Most of those levels' shifts are largely the band's own. No other host was checked, and so no oxide or nitride.", "definitions": "Strain and stress are positive in tension. The conventional cell's a lies along x and its b in the plane of x and y, and tensors are listed as xx, yy, zz, yz, xz and xy. The elastic dipole is minus the formation energy's slope in the strain, with the atoms' chemical potentials fixed. The relaxation volume is that energy's slope in the pressure, where 1 Å³ is 6.24 meV/GPa. It's the crystal's change of volume at a fixed number of sites. An atom's listed neighbours are only its nearest, and may leave out bonds that are over about a tenth longer. A charged defect's values depend on where its electrons go, and have the Fermi level tied to the valence band's top unless they name the conduction band. Where a strain splits either edge, dipoles and slopes take its mean, while the series takes the highest valence state and the lowest conduction one. Under biaxial strain the crystal is a film on the named plane with a free face, and under uniaxial stress a bar along the named direction with free sides, both by linear elasticity. The values hold only for the printed form and its copies under the host's symmetry. Any form on an unlike site or along an unlike bond wasn't strained, though it can lie close in energy and have slopes of the other sign.", "notes": ["By the search it can also take the charge -4, at which it wasn't strained.", "All the methods share a supercell and k-point that needn't have the host's symmetry. Where an unpaired electron has nearly equal orbitals to choose from, that can pick one or turn the dipole."], "host_crystal": {"space_group": "P2_1/c", "a_b_c_Å": {"HSE06": [5.127, 5.174, 5.302], "DD-r²SCAN": [5.102, 5.164, 5.274], "r²SCAN": [5.113, 5.182, 5.295]}, "β_in_HSE06_degrees": 99.6, "volume_per_atom_Å3": {"HSE06": 11.56, "DD-r²SCAN": 11.42, "r²SCAN": 11.53}, "bulk_modulus_GPa": {"HSE06": 209, "DD-r²SCAN": 202, "r²SCAN": 195}, "elastic_constants_in_HSE06_GPa": {"C11": 358, "C12": 180, "C13": 107, "C15": 45, "C22": 421, "C23": 174, "C25": -9, "C33": 305, "C35": 2, "C44": 97, "C46": -11, "C55": 101, "C66": 141}, "band_gap_eV": {"HSE06": 5.72, "DD-r²SCAN": 6.59, "r²SCAN": 4.59}, "gap_under_pressure_meV_per_GPa": {"HSE06": 0.4, "DD-r²SCAN": 7.8, "r²SCAN": 5.4}, "dipole_to_add_per_unit_charge_for_the_conduction_band_in_HSE06_eV": [0.9, 1.7, -2.1, 0.0, -2.7, 0.0]}, "states": [{"charge": 1, "net_spin_μB": 1, "structure_in_HSE06": {"point_group_within_0.04_Å": "1", "in_words": "One Si has 4 O at 1.63 to 1.67 Å, and lies 0.66 Å from a site of Hf, which in the perfect crystal has 7 neighbours at a mean 2.15 Å. One Sn has 6 O at 1.98 to 2.11 Å, and lies 0.24 Å from a site of Hf, which in the perfect crystal has 7 neighbours at a mean 2.15 Å. The host's other largest moves are O by 0.91 Å. The largest moments, in μB, are 0.56 on O and 0.32 on O.", "nearest_atoms_Å": ["Si 0.42 -0.96 -1.26", "Sn -0.42 0.96 1.26", "O 1.12 0.12 -2.27", "O 1.46 -2.25 -1.22", "O -1.20 -0.57 -1.29", "O 0.70 -0.51 0.31", "O 1.28 1.97 1.46", "O -1.20 2.06 -0.28", "O 0.30 0.13 3.00", "O -1.97 -0.27 1.84", "O -1.57 2.38 2.31", "O -1.29 -0.18 -3.39"]}, "Bader_charges_and_volumes_in_HSE06": "Si +3.29 e and 3.1 Å³; Sn +2.62 e and 9.7 Å³; the perfect host's Hf +2.77 e and 9.8 Å³; the perfect host's O -1.39 e and 12.5 Å³", "elastic_dipole_eV": {"HSE06": [-1.1, 1.5, 12.2, -0.8, 3.4, 7.0], "DD-r²SCAN": [-2.7, 0.1, 10.7, 0.4, 4.2, 7.0], "r²SCAN": [-1.5, 0.7, 11.0, -0.5, 4.1, 6.3]}, "relaxation_volume_Å3": {"HSE06": 3.8, "DD-r²SCAN": 2.7, "r²SCAN": 3.4}, "relaxation_volume_with_the_Fermi_level_at_the_conduction_band_Å3": {"HSE06": 3.8, "DD-r²SCAN": 4.0, "r²SCAN": 4.3}, "slopes_of_the_formation_energy": {"meV_per_%_of_biaxial_strain": {"(0 0 1)": {"HSE06": 120, "DD-r²SCAN": 141, "r²SCAN": 126}}, "meV_per_%_of_strain_under_uniaxial_stress": {"[1 0 0]": {"HSE06": 48, "DD-r²SCAN": 56, "r²SCAN": 49}}}}, {"charge": 0, "net_spin_μB": 0, "structure_in_HSE06": {"point_group_within_0.1_Å": "1", "in_words": "One Si has 4 O at 1.65 to 1.68 Å, and lies 0.66 Å from a site of Hf, which in the perfect crystal has 7 neighbours at a mean 2.15 Å. One Sn has 6 O at 1.99 to 2.12 Å, and lies 0.22 Å from a site of Hf, which in the perfect crystal has 7 neighbours at a mean 2.15 Å. The host's other largest moves are O by 0.61 Å, O by 0.35 Å and O by 0.33 Å.", "nearest_atoms_Å": ["Si 0.39 -0.95 -1.20", "Sn -0.39 0.95 1.20", "O 1.07 0.12 -2.24", "O 1.46 -2.24 -1.22", "O -1.23 -0.55 -0.98", "O 0.82 -0.48 0.34", "O 1.30 1.99 1.42", "O -1.13 2.10 -0.33", "O -1.94 -0.25 1.86", "O 0.34 0.15 2.97", "O -1.53 2.38 2.26", "O -1.25 -0.12 -3.50"]}, "Bader_charges_and_volumes_in_HSE06": "Si +3.27 e and 3.2 Å³; Sn +2.62 e and 9.6 Å³", "elastic_dipole_eV": {"HSE06": [-2.7, -4.0, 10.8, -0.1, 5.0, 4.8], "DD-r²SCAN": [-3.1, -5.5, 11.3, 0.1, 5.1, 4.7], "r²SCAN": [-2.1, -4.6, 11.0, -0.1, 5.0, 4.4]}, "relaxation_volume_Å3": {"HSE06": 2.0, "DD-r²SCAN": 2.5, "r²SCAN": 2.8}, "slopes_of_the_formation_energy": {"meV_per_%_of_biaxial_strain": {"(0 0 1)": {"HSE06": 184, "DD-r²SCAN": 208, "r²SCAN": 188}}, "meV_per_%_of_strain_under_uniaxial_stress": {"[1 0 0]": {"HSE06": 50, "DD-r²SCAN": 42, "r²SCAN": 38}}}}, {"charge": -2, "net_spin_μB": 0, "structure_in_HSE06": {"point_group_within_0.1_Å": "1", "in_words": "One Si has 4 O at 1.63 to 1.70 Å, and lies 0.54 Å from a site of Hf, which in the perfect crystal has 7 neighbours at a mean 2.15 Å. One Sn has 1 O at 2.11 Å and 3 O at 2.26 to 2.48 Å, and lies 0.28 Å from a site of Hf, which in the perfect crystal has 7 neighbours at a mean 2.15 Å. The host's other largest moves are O by 0.82 Å, O by 0.61 Å, O by 0.49 Å and O by 0.34 Å.", "nearest_atoms_Å": ["Si -0.86 0.13 -1.22", "Sn 0.85 -0.13 1.22", "O 0.36 -0.89 -0.86", "O -1.16 0.79 0.26", "O -0.13 1.47 -1.90", "O -1.85 -0.86 -2.18", "O -0.10 -1.88 1.90", "O 1.97 1.46 2.76", "O -3.43 1.59 0.16"]}, "Bader_charges_and_volumes_in_HSE06": "Si +3.28 e and 3.1 Å³; Sn +1.54 e and 16.5 Å³", "elastic_dipole_eV": {"HSE06": [25.2, 7.0, 12.1, -7.7, -2.4, -5.2], "DD-r²SCAN": [26.6, 6.7, 14.5, -8.2, -2.5, -5.2], "r²SCAN": [25.5, 6.9, 13.6, -7.8, -2.1, -5.1]}, "relaxation_volume_Å3": {"HSE06": 13.2, "DD-r²SCAN": 15.7, "r²SCAN": 15.3}, "relaxation_volume_with_the_Fermi_level_at_the_conduction_band_Å3": {"HSE06": 13.1, "DD-r²SCAN": 13.2, "r²SCAN": 13.6}, "slopes_of_the_formation_energy": {"meV_per_%_of_biaxial_strain": {"(0 0 1)": {"HSE06": -219, "DD-r²SCAN": -202, "r²SCAN": -201}}, "meV_per_%_of_strain_under_uniaxial_stress": {"[1 0 0]": {"HSE06": -221, "DD-r²SCAN": -242, "r²SCAN": -227}}}}], "levels": [{"transition": "(+1/0)", "above_the_valence_band_eV": {"HSE06": 0.79, "DD-r²SCAN": 1.21, "r²SCAN": 0.16}, "growth_of_its_distance_from_the_valence_band_meV_per_GPa": {"HSE06": -11, "DD-r²SCAN": -2, "r²SCAN": -4}, "growth_of_its_distance_from_the_conduction_band_meV_per_GPa": {"HSE06": 11, "DD-r²SCAN": 9, "r²SCAN": 10}}, {"transition": "(0/-2)", "notes": ["These charges' lowest forms are different centres, on unlike sites, along unlike axes or with their parts exchanged. So this level and its shifts hold only if the defect can move from one to the other."], "above_the_valence_band_eV": {"HSE06": 4.23, "DD-r²SCAN": 4.87, "r²SCAN": 3.5}, "growth_of_its_distance_from_the_valence_band_meV_per_GPa": {"HSE06": 35, "DD-r²SCAN": 41, "r²SCAN": 39}, "growth_of_its_distance_from_the_conduction_band_meV_per_GPa": {"HSE06": -34, "DD-r²SCAN": -33, "r²SCAN": -34}}], "agreement_of_the_methods": "Each of the defect's volumes and slopes has 3 methods. Of the 15 that aren't close to zero, they agree on every sign, and their range is a median 15% of the largest size. They agree on the order of the charges' volumes.", "series_in_HSE06": {"hydrostatic_pressure": {"volume_change_%": [-1.5, 0.0, 1.5], "pressure_GPa": [3.05, 0.0, -3.16], "band_gap_eV": [5.732, 5.718, 5.723], "charge_+1": {"change_in_formation_energy_meV": [57, 0, -94], "the_same_at_the_conduction_band_meV": [71, 0, -89], "mean_distance_from_Si_to_its_4_nearest_O_Å": [1.655, 1.652, 1.652], "mean_distance_from_Sn_to_its_6_nearest_O_Å": [2.05, 2.056, 2.063]}, "charge_0": {"change_in_formation_energy_meV": [35, 0, -47], "mean_distance_from_Si_to_its_4_nearest_O_Å": [1.668, 1.665, 1.663], "mean_distance_from_Sn_to_its_6_nearest_O_Å": [2.057, 2.062, 2.069]}, "charge_-2": {"change_in_formation_energy_meV": [266, 0, -246], "mean_distance_from_Si_to_its_4_nearest_O_Å": [1.661, 1.661, 1.663], "mean_distance_from_Sn_to_its_2_nearest_O_Å": [2.187, 2.186, 2.188]}, "(+1/0)_above_the_valence_band_eV": [0.763, 0.785, 0.832], "(0/-2)_between_different_centres_above_the_valence_band_eV": [4.343, 4.227, 4.128]}, "biaxial_strain_on_(0 0 1)": {"strain_%": [-2.0, -1.0, 0.0, 1.0, 2.0], "stress_GPa": [-8.91, -4.41, 0.0, 4.24, 8.28], "volume_change_per_unit_strain": 1.08, "band_gap_eV": [5.882, 5.782, 5.718, 5.67, 5.63], "rise_of_the_valence_top_beyond_its_mean_slope_meV": [-37, -8, 0, -7, -28], "charge_+1": {"change_in_formation_energy_meV": [-424, -163, 0, 74, 63], "the_same_at_the_conduction_band_meV": [-260, -100, 0, 26, -25], "mean_distance_from_Si_to_its_4_nearest_O_Å": [1.655, 1.653, 1.652, 1.652, 1.651], "mean_distance_from_Sn_to_its_6_nearest_O_Å": [2.042, 2.049, 2.056, 2.063, 2.071]}, "charge_0": {"change_in_formation_energy_meV": [-505, -218, 0, 148, 225], "mean_distance_from_Si_to_its_4_nearest_O_Å": [1.668, 1.666, 1.665, 1.664, 1.661], "mean_distance_from_Sn_to_its_6_nearest_O_Å": [2.046, 2.054, 2.062, 2.07, 2.078]}, "charge_-2": {"change_in_formation_energy_meV": [387, 201, 0, -226, -483], "mean_distance_from_Si_to_its_4_nearest_O_Å": [1.653, 1.658, 1.661, 1.664, 1.665], "mean_distance_from_Sn_to_its_2_nearest_O_Å": [2.169, 2.177, 2.186, 2.192, 2.195]}, "(+1/0)_above_the_valence_band_eV": [0.704, 0.73, 0.785, 0.859, 0.947], "(0/-2)_between_different_centres_above_the_valence_band_eV": [4.673, 4.437, 4.227, 4.04, 3.874]}, "uniaxial_stress_along_[1 0 0]": {"strain_%": [-1.0, 0.0, 1.0], "stress_GPa": [-2.48, 0.0, 2.59], "volume_change_per_unit_strain": 0.49, "band_gap_eV": [5.737, 5.718, 5.7], "charge_+1": {"change_in_formation_energy_meV": [-50, 0, 43], "the_same_at_the_conduction_band_meV": [-31, 0, 25], "mean_distance_from_Si_to_its_4_nearest_O_Å": [1.653, 1.652, 1.652], "mean_distance_from_Sn_to_its_6_nearest_O_Å": [2.054, 2.056, 2.059]}, "charge_0": {"change_in_formation_energy_meV": [-49, 0, 49], "mean_distance_from_Si_to_its_4_nearest_O_Å": [1.665, 1.665, 1.665], "mean_distance_from_Sn_to_its_6_nearest_O_Å": [2.059, 2.062, 2.065]}, "charge_-2": {"change_in_formation_energy_meV": [214, 0, -226], "mean_distance_from_Si_to_its_4_nearest_O_Å": [1.661, 1.661, 1.661], "mean_distance_from_Sn_to_its_2_nearest_O_Å": [2.192, 2.186, 2.18]}, "(+1/0)_above_the_valence_band_eV": [0.786, 0.785, 0.791], "(0/-2)_between_different_centres_above_the_valence_band_eV": [4.359, 4.227, 4.09]}}, "run_times": ["HSE06 relaxation and search for lower states of the perfect supercell, in the DFT code (144 atoms): 42 s on one H200.", "HSE06 relaxation and search for lower states, in the DFT code, 3 runs (144 atoms): 43 to 46 s each on one H100.", "HSE06 relaxations and searches for lower states under strain of the perfect supercell, in the DFT code, 2 runs (144 atoms): 76 to 92 s each on one H200.", "HSE06 relaxations and searches for lower states under strain of the perfect supercell, in the DFT code (144 atoms): 138 s on one H100.", "HSE06 relaxations and searches for lower states under strain, in the DFT code, 3 runs (144 atoms): 269 to 286 s each on one H100.", "DD-r²SCAN relaxation and search for lower states of the perfect supercell, in the DFT code (144 atoms): 56 s on one H200.", "DD-r²SCAN relaxation and search for lower states, in the DFT code, 3 runs (144 atoms): 58 to 83 s each on one H100.", "r²SCAN relaxation and search for lower states of the perfect supercell, in the DFT code (144 atoms): 178 s on 16 vCPUs (AMD EPYC).", "r²SCAN relaxation and search for lower states, in the DFT code, 3 runs (144 atoms): 293 to 380 s each on 16 vCPUs (AMD EPYC 9755)."]}